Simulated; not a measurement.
{"formula": "Fr3Hg2Cl2F5", "space_group": "I4/mmm", "property": "orbital make-up of the electronic states", "method": {"name": "r²SCAN+rVV10, with Löwdin's projections of the states", "program": "our DFT code", "known_error": "In our tests on 61 crystals, our DFT code and VASP agreed within 0.05 eV on a centre and 1 point on a share nine times in ten, but another choice of orbitals often changes a share by 10 to 60% of itself, and typically moves a centre by 0.1 eV, or by 0.3 for an early metal's d and 0.7 for a metal's p."}, "notes": ["Our DFT code projects the states on free atoms' orbitals, made orthogonal by Löwdin's method, and our own script averages over energy, so counts and shares are approximate.", "A shell's centre is the mean energy of the middle 80% of its filled states, over all its element's atoms, and its marks are the means around their 10% and 90% points. Its count includes its share of the bonds, so a formally empty shell has one too.", "What a shell has below the lowest energy that is counted, as in the 2s bands of N, O and F, is left out, so its count can be short.", "Energies are from the valence-band top, and states are counted down to −12 eV, or −17 for Hg 5d. A shell may have gaps between its marks, so its centre is a mean and needn't be a level. Weight in a distant band can pull a mark far out, and the centre too.", "The shares of the highest filled and the lowest empty state are means over any states that are degenerate with them. Those within 0.3 eV can differ, since a flatter band nearby can outweigh that state.", "These states are calculated without spin–orbit coupling, which would split Hg 5d.", "The remaining notes are on the crystal's structure and ground state.", "Nearly all the compounds of Fr from which the hull is built are copies of like elements' compounds, so a missing competing phase is likelier than usual.", "The gap of a halide in r²SCAN+rVV10 is typically 25 to 35% too narrow, by our tests."], "caution": "Some of these results are doubtful; see the notes after them.", "structure": {"cell": {"a": 4.809, "c": 24.85}, "sites": [["Fr", "2a", 0, 0, 0], ["Fr", "4e", 0, 0, 0.1654], ["Hg", "4e", 0, 0, 0.4105], ["Cl", "4e", 0, 0, 0.3093], ["F", "2b", 0, 0, 0.5], ["F", "8g", 0, 0.5, 0.085]], "relaxed_in": "r²SCAN+rVV10", "starting_structure": "a guess, made by putting other elements into another crystal's structure, with its cell estimated from like compounds, by learned potentials and a fit to DFT's volumes"}, "values": {"filled_shells": {"Hg 5d": {"electrons_per_atom": 9.9, "centre_eV": -4.63, "lower_mark_eV": -5.7, "upper_mark_eV": -2.1}, "Cl 3p": {"electrons_per_atom": 5.6, "centre_eV": -1.59, "lower_mark_eV": -4.2, "upper_mark_eV": -0.8}, "F 2p": {"electrons_per_atom": 5.8, "centre_eV": -2.25, "lower_mark_eV": -4.9, "upper_mark_eV": -1.2}}, "shares_within_0.3_eV_of_the_valence_band_top_percent": {"F 2p": 48, "Hg 5d": 28, "Cl 3p": 22, "the rest": 2}, "shares_within_0.3_eV_of_the_conduction_band_bottom_percent": {"Cl 3p": 16, "F 2p": 2, "Hg 5d": 1, "the rest": 81}, "shares_of_the_highest_filled_state_percent": {"F 2p": 44, "Hg 5d": 28, "Cl 3p": 26, "the rest": 2}, "shares_of_the_lowest_empty_state_percent": {"Cl 3p": 16, "Hg 5d": 1, "the rest": 83}}, "ground_state": {"method": "r²SCAN+rVV10", "program": "our DFT code", "energy_above_hull_meV_per_atom": 10, "magnetic_order": "none"}, "notes_on_the_results": {"notes": ["The rest of the states lies in shells that aren't named, such as most elements' outer s, or in no orbital, as between the atoms. At the conduction-band bottom it is so large that the named shells are a poor description. Most metals' empty p shells aren't projected on, so their neighbours' counts and shares take in part of that weight."]}, "run_times": {"this_property": ["Our DFT code, r²SCAN+rVV10 single point with density of states (12 atoms, 6×6×6 k-mesh, 12×12×12 k-mesh for the density of states): 19 s on 16 vCPUs (AMD EPYC)."]}}